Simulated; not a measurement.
{"film": "amorphous In–Ga–Zn oxide (In:Ga:Zn = 1:1:2)", "defect": "an oxygen vacancy", "series": "Oxygen vacancies in amorphous In–Ga–Zn oxide (In:Ga:Zn = 1:1:2), from site to site", "method": "Plane-wave PAW DFT in our DFT code, at the one k-point (¼, ¼, ¼) and at the film's own fixed lattice. r²SCAN found the structures, with the middle of a smooth cutoff at 330 eV in the searches and then at 540 eV. HSE06, DD-PBE0 and HISS are single points at those structures, at 510 eV. DD-PBE0 has 1/ε∞ = 0.28 of exact exchange, by the film's calculated ε∞, and HISS is a double range-separated hybrid. An even number of electrons was relaxed without spin, and then tested for a lower magnetic state in r²SCAN, but in the hybrids only at saddles with a narrow gap. \"HSE06, relaxed\" is no single point, but has each structure converged again in HSE06. At each charge DFT relaxed starting structures about the site, and for a full shell that stayed there a learned potential proposed more. The lowest form at the site was taken, which needn't be the lowest in the cell. Where hops were searched, it then settled, step by step, into any lower minimum that it reaches with its electrons kept, either over less than 0.2 eV or, if that minimum is no hop away, by a way no higher than its lowest hop. Values are for the settled form unless they say otherwise. A vacancy lies at that O site of the perfect film which is left over when all O are matched to those by the least movement, so it can move while trapped electrons stay on some of the same metals. An ionised one often settles at another site, and its main level then includes that move. Annealing, which wasn't done, would let an ionised one find lower sites and the glass close up further about it, and so raise its levels. A hop moves an O or H by over 1.5 Å to another site, or changes what an H is bonded to. It keeps any trapped electrons at every minimum and saddle on its way, and in r²SCAN has a barrier back of at least 0.15 eV. Its barrier is r²SCAN's highest saddle over the start, with no zero-point energy or correction for images. Where it has several, those within 0.1 eV of that one were tested too, and some lower ones, as where its prefactor is large. Its rate adds the waiting time over any of them that lengthens the wait by a quarter or more in some method. An untested one may still be the slowest. A rate is along that one way, and counts no time in any minimum but the start. A hop's end may fall further. A single hop may be undone, so these aren't the activation energies of diffusion. Climbing-image nudged elastic bands (NEBs) ran towards the likeliest neighbouring minima. A saddle was sought at each hump, and any that converged was relaxed down both sides, until saddles, or NEBs with no hump, joined the two ends, or a few rounds had run. The lowest hops found are given, with each sort of end in turn. Rates are from harmonic transition-state theory with quantum modes and no thermal expansion, times Skodje and Truhlar's tunnelling factor for a parabolic barrier. A prefactor is one saddle's rate divided by exp(−barrier/kT), so it includes the zero-point energy, which the barrier leaves out. Every method's rate has r²SCAN's prefactor, in which any other mode within 15 cm⁻¹ of zero counts as 15. The modes are the whole cell's, at the lower cutoff. Structures and charges are r²SCAN's. In, Ga and Zn count as bonded to O within 2.65, 2.35 and 2.5 Å, and to H within 2.45, 2.2 and 2.25. A bond to O is broken or made if it passes that by 0.15 Å on both sides. Coordinates are in Å from the O, the vacant site, the H or the middle of two H.", "film's_making": "The film is modelled by 8 cubic, periodic and stoichiometric cells of 162 atoms, with no surface and no hydrogen of their own. A learned potential cooled each from a melt, at 30 K/ps from 1,900 to 700 K, at no pressure. Most compositions were cooled more slowly, but those like this one then tend to crystallise. r²SCAN relaxed the cells to zero pressure, though a cube keeps a shear stress of about 1 GPa, and aged them: it put a vacancy (neutral, and +2) or a proton at each O, or a hydride beside each metal atom, relaxed, undid that and relaxed again, and kept any form that was over 0.04 eV lower with no O–O or metal–metal bond. A wider search can still find lower ones. A sputtered or ALD film isn't made so, and its structure may differ.", "known_errors": "At 34 sites r²SCAN's search was repeated with twice the effort and another seed. Of their 50 lowest barriers, 37 stayed within 0.05 eV. The rest moved by a median of 24%, and three several-fold, mostly as the defect began in another form. At the full cutoff and with opposite finite differences, 12 hops' r²SCAN prefactors moved by 0.08 of a decade (root mean square; 20%), but the harmonic approximation itself wasn't tested. Converged again in cells eight times as large, in r²SCAN at the lower cutoff, 61 barriers moved by 0.10 eV (root mean square; 12% of their mean), and most where the defect rearranges the film widely. Nine more had saddles whose filled level lay over r²SCAN's conduction edge or within 0.3 eV of it, and at least four of those ionised. Even with their electrons kept at the defect, the nine fell by 25% on average (17% in HSE06 at those structures), and two by over 75%. At the same structures, 31 r²SCAN barriers differed in VASP by 0.05 eV (root mean square; 6%). Against the RPA at the same structures, 36 barriers of defects with H were on average 12% lower in r²SCAN, and 7 to 8% in HSE06 and DD-PBE0, while HISS's scattered by 12%. For 24 of bare vacancies, the root mean square difference was 5% in HSE06 and DD-PBE0, 10% in r²SCAN and 14% in HISS. ", "lab_check": "We found no measured barrier or rate that is known to be this defect's, so these values are unchecked. Models of films' anneals and transistors' drift that were built on like calculations have missed their tests against measurements.", "cell": {"atoms": "In18 Ga18 Zn36 O90", "side_Å": 12.81, "film's_density_g/cm³": 5.67}, "site": "cell 1, site 81 (GaZn2), an O that was chosen at random, apart from its cell's others, but its defect then led to a lower form of the cell, in which it needn't be a typical one", "charges": [{"charge": "+2", "start": {"vacant_O_site_in_the_perfect_film": {"its_metals_(and_how_many_O_each_has)": "Ga at 1.83 Å (4 O), Zn at 1.89 Å (4 O), Zn at 1.89 Å (5 O)", "Bader_charge_e": -1.29, "electron's_potential_energy_over_the_mean_at_O_eV": 0.6}}, "search": "12 relaxations at neighbouring places, 25 NEBs and 23 saddles", "hops": [{"hop": "the vacancy moves", "saddles_on_the_way": 1, "film's_change": {"furthest_move": "O by 2.39 Å", "move_over_0.5_Å": "2 O, 1 Ga and 1 Zn", "bonds_broken": "3 In–O, 1 Ga–O and 1 Zn–O", "bonds_made": "1 Ga–O and 2 Zn–O"}, "saddle": {"its_unstable_mode_moves_most": "O", "moving_O's_metals": "Zn at 1.94 Å (4 O), Ga at 1.95 Å (5 O), In at 2.32 Å (6 O)", "atoms_within_3.5_Å_of_the_moving_O_xyz": "O 0.00 0.00 0.00; Zn 0.20 1.60 -1.08; Ga 0.76 0.13 1.79; In 0.54 -2.26 -0.03; Zn -2.51 0.71 0.15; O 0.42 -1.75 1.98; O 2.25 1.13 1.11; O -0.67 1.00 -2.66; O -2.75 -1.17 0.53; O -0.36 1.15 2.84; O -1.24 -2.49 -1.39; In -1.03 -0.98 -2.89; In 3.33 0.01 -0.45; O 2.86 -1.82 0.67; O 1.83 2.63 -1.32", "imaginary_wavenumber_cm⁻¹": 106}, "end": {"metals_about_the_emptied_site": "In3Zn"}, "end_over_the_start_eV": {"r²SCAN": 0.52, "HSE06": 0.5, "DD-PBE0": 0.51, "HISS": 0.54, "HSE06, relaxed": 0.5}, "barrier_eV": {"r²SCAN": 0.81, "HSE06": 0.83, "DD-PBE0": 0.85, "HISS": 0.99, "HSE06, relaxed": 0.83}, "barrier's_range_across_methods": {"eV": 0.19, "percent_of_their_mean": 22}, "repeats": [{"method": "Exact exchange with RPA correlation in our DFT code, on r²SCAN's orbitals, with a screening cutoff of 200 eV and at the same k-point and structures. The program warns of so coarse a mesh, but in one InGaZnO₄ cell a 2×2×2 one moved a level and two barriers by under 0.01 eV (about 1% of a barrier).", "barrier_eV": 0.81}], "zero-point_change_eV": -0.03, "rates": {"100 °C": {"prefactor_THz": 12.0, "log10_of_the_rate_per_second": {"r²SCAN": 2.2, "HSE06": 1.9, "DD-PBE0": 1.6, "HISS": -0.3, "HSE06, relaxed": 1.9}, "range_in_decades": 2.5}, "250 °C": {"prefactor_THz": 11.0, "log10_of_the_rate_per_second": {"r²SCAN": 5.3, "HSE06": 5.1, "DD-PBE0": 4.8, "HISS": 3.5, "HSE06, relaxed": 5.1}, "range_in_decades": 1.8}, "400 °C": {"prefactor_THz": 10.0, "log10_of_the_rate_per_second": {"r²SCAN": 7.0, "HSE06": 6.8, "DD-PBE0": 6.6, "HISS": 5.6, "HSE06, relaxed": 6.8}, "range_in_decades": 1.4}}}, {"hop": "the vacancy moves", "saddles_on_the_way": 1, "at_the_highest": "a rearrangement on the way", "film's_change": {"furthest_move": "O by 1.58 Å", "move_over_0.5_Å": "7 O, 5 Zn and 1 Ga", "bonds_broken": "2 In–O, 1 Ga–O and 6 Zn–O", "bonds_made": "1 Ga–O and 8 Zn–O"}, "saddle": {"its_unstable_mode_moves_most": "Ga", "moving_O's_metals": "Zn at 1.92 Å (4 O), Zn at 1.97 Å (5 O), Zn at 2.09 Å (4 O)", "atoms_within_3.5_Å_of_the_moving_O_xyz": "O 0.00 0.00 0.00; Zn -0.07 0.90 1.70; Zn 1.70 0.83 -0.54; Zn 1.04 -1.77 -0.40; Ga -0.82 1.41 -1.93; O 1.93 1.41 1.65; O 2.76 -0.81 -0.67; O 0.85 1.12 -2.60; O 0.23 -2.26 -2.05; O -2.18 0.28 -2.22; O -1.39 2.78 -0.87; Zn -2.24 -2.42 0.86; O -3.20 0.97 0.89", "imaginary_wavenumber_cm⁻¹": 150}, "end": {"metals_about_the_emptied_site": "GaZn3"}, "end_over_the_start_eV": {"r²SCAN": -0.09, "HSE06": -0.03, "DD-PBE0": 0.0, "HISS": 0.11, "HSE06, relaxed": -0.04}, "barrier_eV": {"r²SCAN": 0.95, "HSE06": 1.05, "DD-PBE0": 1.08, "HISS": 1.23, "HSE06, relaxed": 1.04}, "barrier's_range_across_methods": {"eV": 0.28, "percent_of_their_mean": 26}, "zero-point_change_eV": -0.06, "rates": {"100 °C": {"prefactor_THz": 96.0, "log10_of_the_rate_per_second": {"r²SCAN": 1.2, "HSE06": -0.1, "DD-PBE0": -0.6, "HISS": -2.6, "HSE06, relaxed": -0.1}, "range_in_decades": 3.8}, "250 °C": {"prefactor_THz": 79.0, "log10_of_the_rate_per_second": {"r²SCAN": 4.8, "HSE06": 3.8, "DD-PBE0": 3.5, "HISS": 2.1, "HSE06, relaxed": 3.9}, "range_in_decades": 2.7}, "400 °C": {"prefactor_THz": 72.0, "log10_of_the_rate_per_second": {"r²SCAN": 6.8, "HSE06": 6.0, "DD-PBE0": 5.8, "HISS": 4.7, "HSE06, relaxed": 6.1}, "range_in_decades": 2.1}}}, {"hop": "the vacancy moves", "saddles_on_the_way": 2, "at_the_highest": "a rearrangement on the way", "film's_change": {"furthest_move": "O by 2.69 Å", "move_over_0.5_Å": "6 O, 3 Zn and 1 Ga", "bonds_broken": "3 In–O and 5 Zn–O", "bonds_made": "1 Ga–O and 3 Zn–O"}, "saddle": {"its_unstable_mode_moves_most": "Zn", "moving_O's_metals": "Ga at 1.82 Å (4 O), Zn at 1.96 Å (4 O), Zn at 2.39 Å (4 O)", "atoms_within_3.5_Å_of_the_moving_O_xyz": "O 0.00 0.00 0.00; Ga -0.22 -1.45 1.07; Zn -0.44 -0.23 -1.89; Zn -1.37 1.96 0.11; Zn 2.19 1.36 -0.85; O -1.30 -0.75 2.37; O 1.10 0.96 -2.44; O 0.34 2.98 -0.04; O 0.19 -2.21 -2.08; O -1.72 1.93 -1.75; O 1.38 -1.91 2.12; In 2.42 0.07 2.05; O 3.19 -0.41 -0.61; O 0.86 1.45 2.84; O -0.74 -3.19 0.76; In 2.25 -1.89 -1.79; Ga 1.15 2.81 1.63; O -2.06 2.13 1.84; Zn 0.05 2.54 -2.39", "imaginary_wavenumber_cm⁻¹": 78}, "end": {"metals_about_the_emptied_site": "In2GaZn"}, "end_over_the_start_eV": {"r²SCAN": 0.74, "HSE06": 0.66, "DD-PBE0": 0.66, "HISS": 0.63, "HSE06, relaxed": 0.66}, "barrier_eV": {"r²SCAN": 1.14, "HSE06": 1.12, "DD-PBE0": 1.12, "HISS": 1.12, "HSE06, relaxed": 1.12}, "barrier's_range_across_methods": {"eV": 0.03, "percent_of_their_mean": 2}, "zero-point_change_eV": 0.01, "other_saddles_that_slow_it": [{"over_r²SCAN's_highest_eV": {"r²SCAN": 0.0, "HSE06": -0.04, "DD-PBE0": -0.04, "HISS": -0.1}, "imaginary_wavenumber_cm⁻¹": 58, "zero-point_change_eV": 0.03, "prefactor_THz": {"100 °C": 4.0, "250 °C": 5.1, "400 °C": 5.6}}], "rates": {"100 °C": {"prefactor_THz": 9.1, "log10_of_the_rate_per_second": {"r²SCAN": -3.0, "HSE06": -2.4, "DD-PBE0": -2.4, "HISS": -2.3, "HSE06, relaxed": -2.3}, "range_in_decades": 0.7}, "250 °C": {"prefactor_THz": 11.0, "log10_of_the_rate_per_second": {"r²SCAN": 1.5, "HSE06": 2.0, "DD-PBE0": 2.0, "HISS": 2.1, "HSE06, relaxed": 2.0}, "range_in_decades": 0.6}, "400 °C": {"prefactor_THz": 11.0, "log10_of_the_rate_per_second": {"r²SCAN": 4.0, "HSE06": 4.4, "DD-PBE0": 4.4, "HISS": 4.5, "HSE06, relaxed": 4.4}, "range_in_decades": 0.5}}, "notes": ["Its rates count the other saddle given too, while the barrier and the prefactor beside them are those of r²SCAN's highest alone. A height over it is from single points at both saddles, as the search left them, with spin tested only at a narrow gap. Relaxed HSE06 takes HSE06's."]}]}, {"charge": "0", "start": {"vacant_O_site_in_the_perfect_film": {"its_metals_(and_how_many_O_each_has)": "Ga at 1.83 Å (4 O), Zn at 1.89 Å (4 O), Zn at 1.89 Å (5 O)", "Bader_charge_e": -1.29, "electron's_potential_energy_over_the_mean_at_O_eV": 0.6}, "trapped_electrons": {"of_the_highest_filled_level": "Zn with 4 O has 13% (and gains 0.37 e), Zn with 3 O has 13% (and gains 0.34 e), Ga with 3 O has 13% (and gains 0.53 e)", "closest_of_those_metals": "Zn–Ga at 2.53 Å, against 2.96 in the perfect film"}}, "search": "13 relaxations at neighbouring places, 11 NEBs and 13 saddles", "ionising": "It can give electrons to the conduction band. In r²SCAN the lowest such way found has its top 0.32 eV over the start. That is only an upper bound, and has no rate, since the band lies well over its true edge at this k-point.", "hops": "None with a converged saddle and its electrons trapped all the way was found within about 3.5 eV, which doesn't show that there is none."}], "note_on_the_runs": "A run of rough relaxations has up to four, with the time of all and the steps of the longest.", "run_times": ["rough r²SCAN relaxations of a search, in our DFT code, 14 runs (161 atoms): 39 to 425 s each on 8 vCPUs (AMD EPYC, Intel Xeon).", "rough r²SCAN bands, with their saddles and descents, in our DFT code, 84 runs (161 atoms): 98 to 2,320 s each on 8 vCPUs (AMD EPYC, Intel Xeon).", "r²SCAN saddle search and single point, in our DFT code, 4 runs (161 atoms): 261 to 344 s each on 8 vCPUs (AMD EPYC, Intel Xeon).", "single points in HSE06, DD-PBE0, HISS, with the search for lower states, in our DFT code, 5 runs (161 atoms): 36 to 53 s each on one H200.", "HSE06 saddle search and single point, in our DFT code, 2 runs (161 atoms): 26 to 32 s each on one H200.", "r²SCAN relaxation and single point, in our DFT code, 3 runs (161 atoms): 223 to 276 s each on 8 vCPUs (AMD EPYC).", "HSE06 relaxation and single point, in our DFT code, 3 runs (161 atoms): 22 to 27 s each on one H200.", "the whole cell's rough r²SCAN force constants, by finite differences, in our DFT code, 3 runs (161 atoms): 175 to 208 s each on one H200.", "single points in HSE06, DD-PBE0, HISS, with the search for lower states, in our DFT code (161 atoms): 41 s on one H100.", "HSE06 saddle search and single point, in our DFT code (161 atoms): 33 s on one H100.", "the whole cell's rough r²SCAN force constants, by finite differences, in our DFT code, 2 runs (161 atoms): 180 to 183 s each on one H100.", "single point with r²SCAN, then the RPA, in our DFT code, 2 runs (161 atoms): 88 to 91 s each on one H200.", "single points in r²SCAN, HSE06, DD-PBE0, HISS, with the search for lower states, in our DFT code, 2 runs (161 atoms): 39 to 58 s each on one H100."]}